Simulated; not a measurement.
{"material": "F-43m BN(100) on C2/c SrGeO₃(11-1)", "family": "junctions of semiconductors and insulators", "design": {"substrate": "SrGeO3", "film": "BN F-43m", "fit": 1}, "method": "One abrupt interface between two stoichiometric slabs in vacuum, at 0 K, with the film strained to the substrate. Indices are on the axes of each space group's standard setting. Each crystal was relaxed beforehand in r²SCAN+rVV10 in VASP. The learned potential PET-MAD ranked its faces and endings, and with D3 chose the arrangement, and but for magnetic metals and some other magnets set the film's thinning and inner displacements and each slab's far face, which DFT holds as they are. r²SCAN+rVV10 in our DFT code (PAW, 480 eV, dipole correction) relaxed up to 6 Å on each side of the interface, and the same atoms of each slab alone, for up to three pairs of endings. The values are those of the pair with the highest work of separation less the cost of its two cuts, which is the potential's less what the bare slabs gain in DFT. Band edges are those of the unstrained bulk crystals in HSE06, plus any spin–orbit shift from r²SCAN in VASP, lined up by the atoms' potentials in each slab's middle, and followed to the interface along any field there.", "check_against_measurements": {"summary": "The valence offsets were compared with published measurements on 103 pairs, whatever face was measured, and the conduction offsets on 40, many of them derived from measured gaps. They were 0.91 and 0.93 eV off (root mean square). Half of the valence offsets were within 0.38 eV, but 19 missed by over 1 eV, and the worst by 3.9 eV. Sorted afterwards, those with a face that is said to be made neutral by a partly filled plane, or with a warning of a field, did no better than predicting no change, and those with a gap of over 6 eV were about 1.2 eV off. The work and the dipole are unchecked. About a fifth of the library was added after this comparison: most of its magnets, ordered alloys and semimetals, every crystal of over 24 atoms, and those with Pr, Nd or a noble gas.", "properties": {"valence offset": {"bar": "missed, with a mean error in a change of 0.92 eV, against a bar of 0.35 and 1.76 for predicting no change", "least_change_taken_as_resolved": "0.95 eV"}, "conduction offset": {"bar": "missed, with a mean error in a change of 0.70 eV, against a bar of 0.35 and 1.42 for predicting no change", "least_change_taken_as_resolved": "0.95 eV"}}}, "known_limit": "Our DFT code often warns that a k-mesh, which is shifted off Γ, lacks the crystal's symmetry. For 107 bulk crystals with that warning, the HSE06 gaps were within 0.1 eV of VASP's. Its effect on the slabs is untested.", "warnings": ["Only those faces of SrGeO₃ that have small cells were tried, so it may have one of lower energy.", "Nothing tests how far the two crystals would react in time, or whether this interface could be grown. Other faces, endings or oxygen contents can give very different values."], "caution": "Some of these results are doubtful; see the notes after them.", "substrate": {"formula": "SrGeO3", "space_group": "C2/c", "lattice_lengths_A": [12.496, 7.228, 11.258], "face": "(11-1)", "cells_in_the_ending": 1, "outer_planes_before_relaxing": "O, GeO₂ at 1.2 Å, Sr₂ at 1.7 Å, O₂ at 2.0 Å (the cut goes through a plane of Sr₂O₂, and leaves it partly filled, with O)", "on_the_relaxed_bare_face": "each element's outermost atom lies at a depth of 0.0 Å for O, 0.9 Å for Ge and 1.6 Å for Sr", "hse06_gap_eV": 5.27, "r2scan_rvv10_gap_without_spin_orbit_coupling_eV": 4.02, "spin_orbit_coupling_included": true, "bare_ionisation_energy_eV": 8.01, "bare_electron_affinity_eV": 2.75}, "film": {"formula": "BN", "space_group": "F-43m", "lattice_lengths_A": [3.611, 3.611, 3.611], "face": "(100)", "cells_in_the_ending": 2, "outer_planes_before_relaxing": "B, N₂ at 0.9 Å, B₂ at 1.8 Å, N₂ at 2.7 Å", "on_the_relaxed_bare_face": "each element's outermost atom lies at a depth of 0.0 Å for B and 0.4 Å for N", "note": "The lattice lengths are the unstrained crystal's, and the bare levels the strained film's.", "hse06_gap_eV": 5.79, "r2scan_rvv10_gap_without_spin_orbit_coupling_eV": 4.96, "spin_orbit_coupling_included": false, "bare_ionisation_energy_eV": 6.6, "bare_electron_affinity_eV": 0.81}, "fit": "12 cells of BN(100) on 1 of SrGeO₃(11-1), with [010] along [1-10], in 81.6 Å² and 312 atoms; the film is strained by +4.5% and −0.1% in the plane and −0.9% along its normal", "values": {"valence_offset_eV": 2.64, "conduction_offset_eV": 3.17, "work_of_separation_J_per_m2": 1.41, "shortest_distance_across_A": 1.37, "interface_dipole_eV": 1.23, "alignment": "staggered (type II), with the lower conduction edge in SrGeO₃ and the higher valence edge in BN"}, "standard_errors": {}, "definitions": {"valence_offset_eV": "The film's valence edge less the substrate's.", "conduction_offset_eV": "The film's conduction edge less the substrate's.", "work_of_separation_J_per_m2": "The energy to part the interface into two relaxed slabs, with the film still strained.", "shortest_distance_across_A": "The shortest distance between an atom of the substrate and one of the film.", "interface_dipole_eV": "How far joining raises the film's levels against the substrate's, from where a common vacuum level puts them."}, "search": ["the learned potential PET-MAD, with D3's dispersion, relaxed 32 placings of 2 pairs of endings, and has a work of separation of 1.62 J/m² for this one", "SrGeO₃ ends, before relaxing and in one cell of its face, in O, GeO₂ at 1.2 Å, Sr₂ at 1.7 Å, O₂ at 2.0 Å (the cut goes through a plane of Sr₂O₂, and leaves it partly filled, with O)", "BN(100) is made neutral by a partly filled outer plane, and ends, before relaxing and in 2 cells of its face, in B, N₂ at 0.9 Å, B₂ at 1.8 Å, N₂ at 2.7 Å"], "other_endings": ["in the same DFT with BN ending in N, B₂ at 0.9 Å, N₂ at 1.8 Å, B₂ at 2.7 Å, which ranks 0.25 J/m² behind: valence offset −0.79 eV, conduction offset −0.27 eV, dipole +1.32 eV and work of separation 1.39 J/m², with a bare ionisation energy of 10.13 eV for BN and B–O nearest across (its joined cell's furthest atom, of O, moved 1.77 Å; less sure, for states deep in a bare slab's gap, a rearranged joined cell and the start of a reaction or of mixing)"], "bonding": "shortest distance across 1.37 Å (B–O, the film's atom first); contacts within 1.17 times their covalent radii and 0.7 Å of both atoms' shortest: B–O 3.7 per nm² at 1.37–1.47 Å, N–Ge 1.2 per nm² at 1.92 Å, N–Sr 6.1 per nm² at 2.53–2.96 Å, B–Sr 2.4 per nm² at 2.67–3.12 Å", "structure": {"cell_A": [[7.218, 0.0, 0.0], [-0.072, 11.311, 0.0], [0.0, 0.0, 51.2]], "symbols": "O Ge O O Sr Sr O O O Ge Ge O O O Sr Sr O O O Ge Ge O O O Sr Sr O O O Ge Ge O O O Sr Sr O O O Ge Ge O O O Sr Sr O O O Ge Ge O O O Sr Sr O O O Ge Ge O O O Sr Sr O O O Ge Ge O O O Sr Sr O O O Ge Ge O O O Sr Sr O O O Ge Ge O O O Sr Sr O O O Ge Ge O O O Sr Sr O O O Ge Ge O O O Sr Sr O O Ge O B N N B B N N B B N N B B N N B B N N B B N N B B N N B B N N B B N N B B N N B B N N B B N N B B N N B B N N B B N N B B N N B B N N B B N N B B N N B B N N B B N N B B N N B B N N B B N N B B N N B B N N B B N N B B N N B B N N B B N N B B N N B B N N B B N N B B N N B B N N B B N N B B N N B B N N B B N N B B N N B B N N B B N N B B N N B B N N B B N N B B N N B B N N B B N N B", "substrate_atoms": 120, "positions_from_the_learned_potential_A": [[2.87, 4.91, 6.61], [3.37, 6.24, 7.52], [3.13, 7.94, 7.59], [5.18, 6.27, 7.76], [5.41, 8.78, 8.25], [1.77, 3.47, 8.21], [0.49, 9.88, 8.39], [6.9, 4.21, 8.82], [2.59, 5.78, 9.15], [6.14, 5.71, 9.13], [0.29, 11.19, 9.45], [0.8, 1.54, 9.35], [5.7, 11.29, 9.66], [6.79, 7.2, 9.72], [1.84, 8.19, 9.85], [5.54, 2.57, 10.16], [4.1, 9.14, 10.4], [5.1, 5.19, 10.52], [3.04, 3.41, 10.48], [3.32, 5.12, 10.63], [4.73, 10.61, 11.03], [1.05, 10.7, 11.02], [4.08, 0.72, 11.64], [2.97, 6.29, 11.82], [1.92, 1.75, 11.97], [5.46, 7.37, 12.06], [6.62, 2.7, 12.25], [5.78, 10.08, 12.38], [0.72, 8.38, 12.56], [0.36, 10.05, 12.55], [6.92, 3.97, 13.37], [6.56, 5.65, 13.38], [1.5, 3.94, 13.54], [0.67, 11.3, 13.7], [1.83, 6.62, 13.9], [5.44, 0.94, 13.95], [4.33, 7.64, 14.2], [3.26, 1.98, 14.35], [6.17, 3.38, 14.9], [2.55, 3.43, 14.92], [3.96, 8.88, 15.33], [4.28, 10.56, 15.35], [2.16, 8.8, 15.48], [3.19, 4.91, 15.51], [5.44, 5.83, 15.88], [1.87, 0.18, 15.88], [0.47, 6.75, 16.24], [1.5, 2.86, 16.27], [6.6, 1.1, 16.4], [6.92, 2.78, 16.43], [1.11, 8.23, 16.83], [4.7, 8.28, 16.86], [0.4, 9.68, 17.41], [6.55, 4.03, 17.55], [5.44, 10.72, 17.8], [1.83, 5.04, 17.85], [2.99, 0.36, 18.06], [2.16, 7.72, 18.21], [4.32, 6.02, 18.38], [3.96, 7.69, 18.39], [3.3, 1.64, 19.17], [2.94, 3.31, 19.18], [5.1, 1.61, 19.35], [4.27, 8.97, 19.5], [5.43, 4.29, 19.71], [1.75, 9.92, 19.76], [0.71, 5.31, 20.01], [6.78, 10.96, 20.15], [2.56, 1.05, 20.7], [6.14, 1.1, 20.73], [0.34, 6.55, 21.13], [0.66, 8.23, 21.16], [5.76, 6.47, 21.29], [6.79, 2.58, 21.32], [1.82, 3.5, 21.68], [5.39, 9.15, 21.68], [4.07, 4.42, 22.05], [5.09, 0.53, 22.08], [2.91, 10.08, 22.21], [3.3, 0.45, 22.23], [4.71, 5.9, 22.64], [1.08, 5.95, 22.66], [4.0, 7.35, 23.21], [2.93, 1.69, 23.36], [1.82, 8.39, 23.61], [5.43, 2.71, 23.66], [6.51, 9.34, 23.86], [5.76, 5.39, 24.02], [0.7, 3.68, 24.18], [0.34, 5.36, 24.19], [6.83, 10.6, 25.01], [6.54, 0.95, 24.99], [1.4, 10.5, 25.19], [0.69, 6.62, 25.31], [1.81, 2.0, 25.49], [5.34, 7.52, 25.46], [4.27, 3.05, 25.78], [3.22, 8.61, 26.05], [6.2, 10.24, 26.74], [2.48, 10.06, 26.54], [3.97, 4.25, 26.97], [4.28, 5.94, 27.01], [2.15, 4.19, 27.11], [3.14, 0.26, 27.08], [5.35, 1.27, 27.34], [1.82, 6.68, 27.42], [0.35, 2.15, 27.85], [1.5, 9.53, 27.99], [6.67, 7.66, 27.66], [6.97, 9.29, 28.02], [1.06, 3.62, 28.47], [4.9, 3.49, 28.34], [0.36, 5.09, 29.04], [6.55, 9.88, 29.62], [5.55, 6.52, 29.41], [1.75, 0.39, 29.39], [2.28, 2.86, 29.48], [4.1, 1.29, 29.82], [3.95, 3.32, 29.82], [3.64, 5.14, 29.78], [1.57, 7.44, 44.59], [4.32, 4.6, 44.22], [2.46, 6.52, 44.22], [3.4, 3.68, 43.32], [1.58, 5.56, 43.33], [2.5, 4.63, 42.42], [4.27, 6.49, 42.43], [1.57, 7.45, 41.53], [3.39, 5.56, 41.53], [4.3, 4.62, 40.65], [2.48, 6.5, 40.65], [3.4, 3.68, 39.75], [1.58, 5.56, 39.75], [2.49, 4.62, 38.86], [4.28, 6.5, 38.86], [1.57, 7.45, 37.96], [3.39, 5.56, 37.96], [4.3, 4.62, 37.07], [2.48, 6.5, 37.07], [3.38, 7.45, 36.17], [1.58, 5.56, 36.17], [2.49, 4.62, 35.28], [4.28, 6.5, 35.28], [1.57, 7.45, 34.39], [3.39, 5.57, 34.39], [4.3, 4.61, 33.5], [2.47, 6.53, 33.52], [3.38, 7.41, 32.57], [1.61, 5.55, 32.64], [2.46, 4.66, 31.81], [4.21, 6.46, 31.73], [3.36, 5.49, 31.1], [1.59, 3.67, 44.59], [4.34, 0.83, 44.22], [2.48, 2.75, 44.22], [3.35, 11.22, 43.32], [1.61, 1.79, 43.33], [2.53, 0.86, 42.42], [4.3, 2.72, 42.43], [1.6, 3.68, 41.53], [3.41, 1.79, 41.53], [4.32, 0.85, 40.65], [2.5, 2.73, 40.65], [3.35, 11.22, 39.75], [1.61, 1.79, 39.75], [2.52, 0.85, 38.86], [4.31, 2.73, 38.86], [1.59, 3.68, 37.96], [3.41, 1.79, 37.96], [4.32, 0.85, 37.07], [2.5, 2.73, 37.07], [3.4, 3.68, 36.17], [1.61, 1.79, 36.17], [2.52, 0.85, 35.28], [4.31, 2.73, 35.28], [1.59, 3.68, 34.4], [3.41, 1.8, 34.4], [4.33, 0.85, 33.5], [2.49, 2.73, 33.52], [3.33, 3.71, 32.6], [1.67, 1.76, 32.61], [2.57, 0.85, 31.76], [4.19, 2.76, 31.67], [3.6, 1.51, 31.07], [1.55, 11.22, 44.59], [4.29, 8.37, 44.22], [2.43, 10.29, 44.22], [3.37, 7.45, 43.32], [1.56, 9.33, 43.33], [2.48, 8.4, 42.42], [4.25, 10.26, 42.43], [1.55, 11.22, 41.53], [3.36, 9.33, 41.53], [4.27, 8.39, 40.65], [2.46, 10.27, 40.65], [3.38, 7.45, 39.75], [1.56, 9.33, 39.75], [2.47, 8.39, 38.86], [4.26, 10.27, 38.86], [1.55, 11.22, 37.96], [3.36, 9.33, 37.96], [4.27, 8.39, 37.07], [2.46, 10.27, 37.07], [3.35, 11.22, 36.17], [1.56, 9.33, 36.17], [2.47, 8.39, 35.28], [4.26, 10.27, 35.28], [1.54, 11.21, 34.39], [3.36, 9.33, 34.38], [4.28, 8.38, 33.48], [2.44, 10.27, 33.51], [3.33, 11.21, 32.61], [1.51, 9.35, 32.57], [2.47, 8.4, 31.68], [4.24, 10.25, 31.71], [3.37, 9.31, 31.36], [5.18, 7.44, 44.59], [0.71, 4.6, 44.22], [6.06, 6.52, 44.22], [7.01, 3.68, 43.32], [5.19, 5.56, 43.33], [6.11, 4.63, 42.42], [0.66, 6.49, 42.43], [5.18, 7.45, 41.53], [7.0, 5.56, 41.53], [0.69, 4.62, 40.65], [6.09, 6.5, 40.65], [7.01, 3.68, 39.75], [5.19, 5.56, 39.75], [6.1, 4.62, 38.86], [0.67, 6.5, 38.86], [5.18, 7.45, 37.96], [7.0, 5.56, 37.96], [0.69, 4.62, 37.07], [6.09, 6.5, 37.07], [6.98, 7.45, 36.17], [5.19, 5.56, 36.17], [6.1, 4.62, 35.28], [0.67, 6.5, 35.28], [5.17, 7.45, 34.38], [6.98, 5.58, 34.38], [0.68, 4.6, 33.52], [6.07, 6.52, 33.48], [6.97, 7.48, 32.54], [5.16, 5.59, 32.58], [6.15, 4.63, 31.67], [0.66, 6.49, 31.71], [7.17, 5.44, 31.29], [5.2, 3.67, 44.59], [0.73, 0.83, 44.22], [6.09, 2.75, 44.22], [6.96, 11.22, 43.32], [5.22, 1.79, 43.33], [6.14, 0.86, 42.42], [0.69, 2.72, 42.43], [5.2, 3.68, 41.53], [7.02, 1.79, 41.53], [0.71, 0.85, 40.65], [6.11, 2.73, 40.65], [6.96, 11.22, 39.75], [5.22, 1.79, 39.75], [6.12, 0.85, 38.86], [0.7, 2.73, 38.86], [5.2, 3.68, 37.96], [7.02, 1.79, 37.96], [0.71, 0.85, 37.07], [6.11, 2.73, 37.07], [7.01, 3.68, 36.17], [5.22, 1.79, 36.17], [6.12, 0.85, 35.28], [0.7, 2.73, 35.28], [5.19, 3.69, 34.39], [7.03, 1.79, 34.39], [0.73, 0.83, 33.5], [6.08, 2.75, 33.5], [7.01, 3.68, 32.61], [5.21, 1.81, 32.62], [6.13, 0.87, 31.73], [0.7, 2.7, 31.74], [7.0, 1.81, 31.41], [5.15, 11.22, 44.59], [0.68, 8.37, 44.22], [6.04, 10.29, 44.22], [6.98, 7.45, 43.32], [5.17, 9.33, 43.33], [6.09, 8.4, 42.42], [0.64, 10.26, 42.43], [5.16, 11.22, 41.53], [6.97, 9.33, 41.53], [0.66, 8.39, 40.65], [6.06, 10.27, 40.65], [6.98, 7.45, 39.75], [5.17, 9.33, 39.75], [6.08, 8.39, 38.86], [0.65, 10.27, 38.86], [5.16, 11.22, 37.96], [6.97, 9.33, 37.96], [0.66, 8.39, 37.07], [6.06, 10.27, 37.07], [6.96, 11.22, 36.17], [5.17, 9.33, 36.17], [6.08, 8.39, 35.28], [0.65, 10.27, 35.28], [5.16, 11.21, 34.39], [6.97, 9.33, 34.38], [0.67, 8.38, 33.5], [6.06, 10.27, 33.5], [6.99, 11.17, 32.6], [5.21, 9.3, 32.57], [6.13, 8.43, 31.65], [0.6, 10.25, 31.7], [6.87, 9.46, 30.96]], "relaxed_positions_A": [[2.87, 4.91, 6.61], [3.37, 6.24, 7.52], [3.13, 7.94, 7.59], [5.18, 6.27, 7.76], [5.41, 8.78, 8.25], [1.77, 3.47, 8.21], [0.49, 9.88, 8.39], [6.9, 4.21, 8.82], [2.59, 5.78, 9.15], [6.14, 5.71, 9.13], [0.29, 11.19, 9.45], [0.8, 1.54, 9.35], [5.7, 11.29, 9.66], [6.79, 7.2, 9.72], [1.84, 8.19, 9.85], [5.54, 2.57, 10.16], [4.1, 9.14, 10.4], [5.1, 5.19, 10.52], [3.04, 3.41, 10.48], [3.32, 5.12, 10.63], [4.73, 10.61, 11.03], [1.05, 10.7, 11.02], [4.08, 0.72, 11.64], [2.97, 6.29, 11.82], [1.92, 1.75, 11.97], [5.46, 7.37, 12.06], [6.62, 2.7, 12.25], [5.78, 10.08, 12.38], [0.72, 8.38, 12.56], [0.36, 10.05, 12.55], [6.92, 3.97, 13.37], [6.56, 5.65, 13.38], [1.5, 3.94, 13.54], [0.67, 11.3, 13.7], [1.83, 6.62, 13.9], [5.44, 0.94, 13.95], [4.33, 7.64, 14.2], [3.26, 1.98, 14.35], [6.17, 3.38, 14.9], [2.55, 3.43, 14.92], [3.96, 8.88, 15.33], [4.28, 10.56, 15.35], [2.16, 8.8, 15.48], [3.19, 4.91, 15.51], [5.44, 5.83, 15.88], [1.87, 0.18, 15.88], [0.47, 6.75, 16.24], [1.5, 2.86, 16.27], [6.6, 1.1, 16.4], [6.92, 2.78, 16.43], [1.11, 8.23, 16.83], [4.7, 8.28, 16.86], [0.4, 9.68, 17.41], [6.55, 4.03, 17.55], [5.44, 10.72, 17.8], [1.83, 5.04, 17.85], [2.99, 0.36, 18.06], [2.16, 7.72, 18.21], [4.32, 6.02, 18.38], [3.96, 7.69, 18.39], [3.3, 1.64, 19.17], [2.94, 3.31, 19.18], [5.1, 1.61, 19.35], [4.27, 8.97, 19.5], [5.43, 4.29, 19.71], [1.75, 9.92, 19.76], [0.71, 5.31, 20.01], [6.78, 10.96, 20.15], [2.56, 1.05, 20.7], [6.14, 1.1, 20.73], [0.34, 6.55, 21.13], [0.66, 8.23, 21.16], [5.76, 6.47, 21.29], [6.79, 2.58, 21.32], [1.82, 3.5, 21.68], [5.39, 9.15, 21.68], [4.07, 4.42, 22.05], [5.09, 0.53, 22.08], [2.91, 10.08, 22.21], [3.3, 0.45, 22.23], [4.71, 5.9, 22.64], [1.08, 5.95, 22.66], [4.0, 7.35, 23.21], [2.93, 1.69, 23.36], [1.82, 8.39, 23.61], [5.43, 2.71, 23.66], [6.51, 9.34, 23.86], [5.76, 5.39, 24.02], [0.7, 3.68, 24.18], [0.34, 5.36, 24.19], [6.83, 10.6, 25.0], [6.52, 0.95, 24.95], [1.4, 10.52, 25.16], [0.7, 6.64, 25.28], [1.81, 1.98, 25.52], [5.35, 7.53, 25.5], [4.3, 3.02, 25.74], [3.22, 8.63, 25.97], [6.2, 10.21, 26.7], [2.49, 10.07, 26.51], [3.97, 4.24, 26.91], [4.25, 5.93, 26.93], [2.17, 4.15, 27.0], [3.14, 0.26, 27.05], [5.34, 1.25, 27.38], [1.81, 6.67, 27.44], [0.36, 2.1, 27.78], [1.5, 9.52, 27.94], [6.65, 7.67, 27.68], [6.96, 9.3, 28.01], [1.04, 3.6, 28.36], [4.86, 3.49, 28.3], [0.3, 5.09, 28.75], [6.57, 9.95, 29.58], [5.61, 6.5, 29.47], [1.71, 0.4, 29.41], [2.24, 2.88, 29.41], [4.06, 1.32, 29.79], [3.92, 3.34, 29.8], [3.64, 5.16, 29.76], [1.55, 7.48, 44.59], [4.3, 4.63, 44.23], [2.44, 6.56, 44.23], [3.38, 3.71, 43.33], [1.57, 5.6, 43.34], [2.49, 4.67, 42.43], [4.26, 6.53, 42.43], [1.56, 7.48, 41.54], [3.37, 5.6, 41.53], [4.28, 4.66, 40.65], [2.46, 6.54, 40.65], [3.38, 3.71, 39.76], [1.57, 5.6, 39.76], [2.48, 4.66, 38.86], [4.27, 6.54, 38.86], [1.55, 7.48, 37.97], [3.37, 5.6, 37.97], [4.28, 4.66, 37.08], [2.46, 6.54, 37.08], [3.36, 7.48, 36.18], [1.57, 5.6, 36.18], [2.48, 4.66, 35.29], [4.27, 6.54, 35.29], [1.55, 7.5, 34.39], [3.37, 5.61, 34.4], [4.28, 4.64, 33.5], [2.44, 6.56, 33.52], [3.37, 7.44, 32.58], [1.61, 5.58, 32.65], [2.45, 4.7, 31.8], [4.2, 6.49, 31.71], [3.35, 5.52, 31.08], [1.58, 3.71, 44.59], [4.32, 0.86, 44.23], [2.46, 2.79, 44.23], [3.33, 11.25, 43.33], [1.59, 1.83, 43.34], [2.51, 0.9, 42.43], [4.28, 2.76, 42.43], [1.58, 3.71, 41.54], [3.4, 1.83, 41.53], [4.3, 0.89, 40.65], [2.49, 2.77, 40.65], [3.34, 11.25, 39.76], [1.59, 1.83, 39.76], [2.5, 0.89, 38.86], [4.29, 2.77, 38.86], [1.58, 3.71, 37.97], [3.4, 1.83, 37.97], [4.3, 0.89, 37.08], [2.49, 2.77, 37.08], [3.38, 3.71, 36.18], [1.59, 1.83, 36.18], [2.5, 0.89, 35.29], [4.29, 2.77, 35.29], [1.58, 3.7, 34.4], [3.4, 1.83, 34.4], [4.32, 0.88, 33.5], [2.49, 2.77, 33.51], [3.32, 3.73, 32.6], [1.65, 1.79, 32.61], [2.56, 0.88, 31.75], [4.16, 2.79, 31.63], [3.59, 1.55, 31.06], [1.53, 11.25, 44.59], [4.28, 8.4, 44.23], [2.42, 10.33, 44.23], [3.36, 7.48, 43.33], [1.54, 9.37, 43.34], [2.46, 8.44, 42.43], [4.23, 10.3, 42.43], [1.53, 11.25, 41.54], [3.35, 9.37, 41.53], [4.26, 8.43, 40.65], [2.44, 10.31, 40.65], [3.36, 7.48, 39.76], [1.54, 9.37, 39.76], [2.45, 8.43, 38.86], [4.24, 10.31, 38.86], [1.53, 11.25, 37.97], [3.35, 9.37, 37.97], [4.26, 8.43, 37.08], [2.44, 10.31, 37.08], [3.34, 11.25, 36.18], [1.54, 9.37, 36.18], [2.45, 8.43, 35.29], [4.24, 10.31, 35.29], [1.54, 11.24, 34.4], [3.35, 9.36, 34.38], [4.27, 8.41, 33.48], [2.43, 10.31, 33.49], [3.32, 11.24, 32.6], [1.49, 9.39, 32.56], [2.46, 8.44, 31.67], [4.23, 10.29, 31.69], [3.36, 9.35, 31.35], [5.16, 7.48, 44.59], [0.69, 4.63, 44.23], [6.05, 6.56, 44.23], [6.99, 3.71, 43.33], [5.18, 5.6, 43.34], [6.1, 4.67, 42.43], [0.65, 6.53, 42.43], [5.16, 7.48, 41.54], [6.98, 5.6, 41.53], [0.67, 4.66, 40.65], [6.07, 6.54, 40.65], [6.99, 3.71, 39.76], [5.18, 5.6, 39.76], [6.08, 4.66, 38.86], [0.66, 6.54, 38.86], [5.16, 7.48, 37.97], [6.98, 5.6, 37.97], [0.67, 4.66, 37.08], [6.07, 6.54, 37.08], [6.97, 7.48, 36.18], [5.18, 5.6, 36.18], [6.08, 4.66, 35.29], [0.66, 6.54, 35.29], [5.16, 7.49, 34.38], [6.97, 5.61, 34.39], [0.67, 4.64, 33.53], [6.06, 6.57, 33.48], [6.96, 7.54, 32.54], [5.14, 5.63, 32.61], [6.12, 4.66, 31.69], [0.65, 6.54, 31.7], [7.14, 5.48, 31.41], [5.19, 3.71, 44.59], [0.72, 0.86, 44.23], [6.07, 2.79, 44.23], [6.94, 11.25, 43.33], [5.2, 1.83, 43.34], [6.12, 0.9, 42.43], [0.67, 2.76, 42.43], [5.19, 3.71, 41.54], [7.01, 1.83, 41.53], [0.69, 0.89, 40.65], [6.1, 2.77, 40.65], [6.94, 11.25, 39.76], [5.2, 1.83, 39.76], [6.11, 0.89, 38.86], [0.68, 2.77, 38.86], [5.19, 3.71, 37.97], [7.0, 1.83, 37.97], [0.69, 0.89, 37.08], [6.1, 2.77, 37.08], [6.99, 3.71, 36.18], [5.2, 1.83, 36.18], [6.11, 0.89, 35.29], [0.68, 2.77, 35.29], [5.18, 3.72, 34.39], [7.02, 1.81, 34.39], [0.72, 0.86, 33.5], [6.08, 2.78, 33.5], [7.0, 3.7, 32.61], [5.22, 1.82, 32.62], [6.11, 0.91, 31.71], [0.69, 2.74, 31.72], [6.99, 1.85, 31.38], [5.14, 11.25, 44.59], [0.67, 8.4, 44.23], [6.02, 10.33, 44.23], [6.97, 7.48, 43.33], [5.15, 9.37, 43.34], [6.07, 8.44, 42.43], [0.62, 10.3, 42.43], [5.14, 11.25, 41.54], [6.96, 9.37, 41.53], [0.65, 8.43, 40.65], [6.05, 10.31, 40.65], [6.97, 7.48, 39.76], [5.15, 9.37, 39.76], [6.06, 8.43, 38.86], [0.63, 10.31, 38.86], [5.14, 11.25, 37.97], [6.96, 9.37, 37.97], [0.65, 8.43, 37.08], [6.05, 10.31, 37.08], [6.94, 11.25, 36.18], [5.15, 9.37, 36.18], [6.06, 8.43, 35.29], [0.63, 10.31, 35.29], [5.15, 11.24, 34.39], [6.95, 9.37, 34.39], [0.65, 8.43, 33.48], [6.04, 10.31, 33.49], [6.97, 11.22, 32.58], [5.18, 9.34, 32.56], [6.11, 8.48, 31.61], [0.6, 10.3, 31.66], [6.85, 9.51, 30.95]], "largest_force_eV_per_A": 0.246}, "notes_on_the_results": {"warnings": ["SrGeO₃'s bare levels, and so the dipole, are those of its partly filled plane, and may be far from a real surface's. So may the line-up, where the crystals hardly bond.", "BN's bare levels, and so the dipole, are those of its partly filled plane, and may be far from a real surface's. So may the line-up, where the crystals hardly bond.", "The joined cell has rearranged, moving an atom of O in SrGeO₃ by 1.7 Å, and another search could end elsewhere."]}, "run_times": ["structure search with the learned potential PET-MAD and D3 (312 atoms): 2,386 s on 16 vCPUs (AMD EPYC).", "r²SCAN+rVV10 potentials and edges of a bulk crystal in our DFT code, 2 runs (2 to 30 atoms): 5 to 19 s each on 16 vCPUs (AMD EPYC).", "HSE06 band edges of a bulk crystal in our DFT code (30 atoms): 25 s on 60 vCPUs (Intel Xeon).", "HSE06 band edges of a bulk crystal in our DFT code (2 atoms): 6 s on 16 vCPUs (AMD EPYC).", "r²SCAN+rVV10 relaxation of a slab in our DFT code, 5 runs (120 to 312 atoms): 221 to 2,476 s each on 16 vCPUs (AMD EPYC, Intel Xeon).", "r²SCAN+rVV10 single point of a slab in our DFT code, 5 runs (120 to 312 atoms): 57 to 450 s each on 16 vCPUs (AMD EPYC, Intel Xeon)."]}